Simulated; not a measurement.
{"formula": "Cu3InCr8S16", "space_group": "R3m", "property": "magnetic ground state among collinear orders", "method": {"name": "r²SCAN", "program": "dft", "known_error": "On metals of V to Ni other than oxides and halides in our tests, it told rightly whether a magnet has a net moment or is an antiferromagnet in 82 of 96, made strong magnets' net moments 14% too large on average, and gave moments to 13 of 22 that have no magnetic order. Its competing phases and elements may have used one too. Put on one zero, their energies agreed within 0.13 meV per atom in nine of ten, but about one magnetic run in fifty ended in another state."}, "notes": ["The moments are spins alone, and a site's is that within a sphere whose radius is about 0.4 of its atom's shortest bond.", "A label such as Cu1 counts that element's sites, in the structure's order.", "The polarisation is averaged over about 0.1 eV.", "Moments that are too large can reverse the polarisation's sign, as they do in iron.", "In our tests r²SCAN made most magnetic metals' net moments too large, a few by over half. A weak moment can be several times too large, and even a large one may not be real.", "Without a U, r²SCAN can turn an insulating sulfide or selenide with moments into a metal, as r²SCAN did GaV₄S₈ in our tests, though most such metals had no gap in HSE06 either."], "caution": "Some of these results are doubtful; see the notes after them.", "values": {"magnetic_order": "ferromagnetic", "kind_of_order_is_decided_in_this_method": true, "net_moment_μB_per_formula_unit": 22.01, "magnetisation_T": 0.52, "site_moments_μB": {"Cu1": -0.15, "Cu2": -0.23, "Cu3": -0.17, "Cr1": 2.72, "Cr2": 2.76, "Cr3": 2.72, "Cr4": 2.71, "S1": -0.12, "S2": -0.12, "S3": -0.08, "S4": -0.1, "S5": -0.07, "S6": -0.14, "S7": -0.11, "S8": -0.12}, "spin_polarisation_at_fermi_level_percent": 93, "list_of_orders": [{"order": "parallel spins", "energy_meV_per_magnetic_atom": 0}, {"order": "spins opposed in none of the Cr2–Cr3 pairs at 3.45 Å, none of the Cr1–Cr3 pairs at 3.49 Å and all of the Cr1–Cr4 pairs at 3.69 Å", "energy_meV_per_magnetic_atom": 8.8}, {"order": "spins opposed in none of the Cr2–Cr3 pairs at 3.45 Å, all of the Cr1–Cr3 pairs at 3.49 Å and none of the Cr1–Cr4 pairs at 3.69 Å", "energy_meV_per_magnetic_atom": 11.7}, {"order": "spins opposed in all of the Cr2–Cr3 pairs at 3.45 Å, none of the Cr1–Cr3 pairs at 3.49 Å and none of the Cr1–Cr4 pairs at 3.69 Å", "energy_meV_per_magnetic_atom": 12.9}]}, "structure": {"cell": {"a": 7.056, "c": 34.474}, "sites": [["Cu", "3a", 0, 0, 0], ["Cu", "3a", 0, 0, 0.1246], ["Cu", "3a", 0, 0, 0.5004], ["In", "3a", 0, 0, 0.6254], ["Cr", "3a", 0, 0, 0.3149], ["Cr", "3a", 0, 0, 0.8112], ["Cr", "9b", 0.1635, 0.8365, 0.3978], ["Cr", "9b", 0.1636, 0.8364, 0.8929], ["S", "3a", 0, 0, 0.1902], ["S", "3a", 0, 0, 0.4347], ["S", "3a", 0, 0, 0.696], ["S", "3a", 0, 0, 0.9324], ["S", "9b", 0.1472, 0.8528, 0.2677], ["S", "9b", 0.1574, 0.8426, 0.7697], ["S", "9b", 0.1773, 0.8227, 0.0228], ["S", "9b", 0.1771, 0.8229, 0.5209]], "relaxed_in": "r²SCAN", "starting_structure": "a guess, made by putting other elements into another crystal's structure, and relaxing or resizing it with learned potentials"}, "ground_state": {"method": "r²SCAN", "program": "dft", "energy_above_hull_meV_per_atom": 5}, "notes_on_the_results": {"notes": ["By their coarse meshes of k-points, the list's energies can be several meV off.", "This is the lowest state found from 21 collinear starts. The list's distances and energies, per Cr, are from rougher runs with fewer k-points, on the structure relaxed from parallel spins. With the two compared states relaxed and with the full k-points, the best other state of short period lies 9.1 meV per Cr higher. An order that turns over less often, as with two layers up and two down, lies closer to parallel spins, at +8.5 meV per Cr with the full k-points, but isn't counted as the best other state. The list leaves out further states, from +18.2 up.", "The ground state's Fermi level lies about 0.3 eV below a gap of about 0.3 eV, with 2 holes between them for every 28 atoms. The minority spin has a gap of 0.66 eV, with the Fermi level within 0.05 eV of its lower edge."]}}